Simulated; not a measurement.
{"formula": "KBa3NbO6", "space_group": "R-3c", "property": "Bader charges", "method": {"name": "r²SCAN, with Bader's analysis of the density", "program": "our DFT code", "known_error": "In our tests on over 100 crystals, our DFT code's and VASP's mean charges of an element differed by 0.01 e in the median, and by about 0.3 e at most, in perchlorates, where our DFT code's match a calculation with all the electrons."}, "notes": ["A Bader charge is not an oxidation state: in a salt it's usually smaller, and in an alloy it also counts how the atoms share the space.", "Our own script averages the atoms' charges, and gives any maximum of the density on a bond between two like atoms of a non-metal or metalloid to those atoms.", "The remaining notes are on the crystal's structure and ground state.", "In a wide-gap oxide of Ti, V, Nb, Ta, Mo or W, the gap in r²SCAN is typically 0 to 15% below the measured edge of absorption, by our tests."], "values": {"mean_charges_e": {"K": 0.79, "Ba": 1.55, "Nb": 2.77, "O": -1.37}, "mean_basin_volumes_Å3": {"K": 17.8, "Ba": 24.6, "Nb": 9.0, "O": 15.1}}, "structure": {"cell": {"a": 10.199, "c": 12.734}, "sites": [["K", "6a", 0, 0, 0.25], ["Ba", "18e", 0.3547, 0, 0.25], ["Nb", "6b", 0, 0, 0], ["O", "36f", 0.0211, 0.1726, 0.4096]], "relaxed_in": "r²SCAN", "starting_structure": "a guess, made by putting other elements into another crystal's structure, and relaxing or resizing it with learned potentials"}, "ground_state": {"method": "r²SCAN", "program": "our DFT code", "energy_above_hull_meV_per_atom": 0, "magnetic_order": "none"}, "run_times": {"this_property": ["Our DFT code, r²SCAN single point with Bader charges (22 atoms, 108 k-points): 45 s on 4 vCPUs (Intel Xeon)."]}}